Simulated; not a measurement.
{"material": "P4₂/nmc HfO₂(001) on P-4m2 Si₃Ge(110) [diamond structure (100)]", "family": "junctions of semiconductors and insulators", "design": {"substrate": "Si3Ge", "film": "HfO2 P4_2/nmc", "fit": 1}, "method": "One abrupt interface between two stoichiometric slabs in vacuum, at 0 K, with the film strained to the substrate. Indices are on the axes of each space group's standard setting. Each crystal was relaxed beforehand in r²SCAN+rVV10 in VASP. The learned potential PET-MAD ranked its faces and endings, and with D3 chose the arrangement, and but for magnetic metals and some other magnets set the film's thinning and inner displacements and each slab's far face, which DFT holds as they are. r²SCAN+rVV10 in our DFT code (PAW, 480 eV, dipole correction) relaxed up to 6 Å on each side of the interface, and the same atoms of each slab alone, for up to three pairs of endings. The values are those of the pair with the highest work of separation less the cost of its two cuts, which is the potential's less what the bare slabs gain in DFT. Band edges are those of the unstrained bulk crystals in HSE06, plus any spin–orbit shift from r²SCAN in VASP, lined up by the atoms' potentials in each slab's middle, and followed to the interface along any field there.", "check_against_measurements": {"summary": "The valence offsets were compared with published measurements on 103 pairs, whatever face was measured, and the conduction offsets on 40, many of them derived from measured gaps. They were 0.91 and 0.93 eV off (root mean square). Half of the valence offsets were within 0.38 eV, but 19 missed by over 1 eV, and the worst by 3.9 eV. Sorted afterwards, those with a face that is said to be made neutral by a partly filled plane, or with a warning of a field, did no better than predicting no change, and those with a gap of over 6 eV were about 1.2 eV off. The work and the dipole are unchecked. About a fifth of the library was added after this comparison: most of its magnets, ordered alloys and semimetals, every crystal of over 24 atoms, and those with Pr, Nd or a noble gas.", "properties": {"valence offset": {"bar": "missed, with a mean error in a change of 0.92 eV, against a bar of 0.35 and 1.76 for predicting no change", "least_change_taken_as_resolved": "0.95 eV"}, "conduction offset": {"bar": "missed, with a mean error in a change of 0.70 eV, against a bar of 0.35 and 1.42 for predicting no change", "least_change_taken_as_resolved": "0.95 eV"}}}, "warnings": ["Under this face, Si₃Ge's ordered cell has planes with unlike shares of Si and Ge, where a random alloy's are alike. So its bare levels and the values belong to this ordering and ending, and needn't be the alloy's.", "Si₃Ge is a small ordered cell, which stands for a crystal whose mixed atoms are usually disordered. Its gap and band edges may differ from a random one's by a few tenths of an eV.", "Nothing tests how far the two crystals would react in time, or whether this interface could be grown. Other faces, endings or oxygen contents can give very different values."], "caution": "Some of these results are doubtful; see the notes after them.", "substrate": {"formula": "Si3Ge", "space_group": "P-4m2", "lattice_lengths_A": [3.868, 3.868, 5.496], "face": "(110)", "cells_in_the_ending": 1, "outer_planes_before_relaxing": "Si, SiGe at 1.4 Å, Si₂ at 2.7 Å (the cut goes through a plane of Si₂, and leaves it partly filled, with Si)", "on_the_relaxed_bare_face": "each element's outermost atom lies at a depth of 0.0 Å for Ge and 0.0 Å for Si", "hse06_gap_eV": 0.82, "r2scan_rvv10_gap_without_spin_orbit_coupling_eV": 0.47, "spin_orbit_coupling_included": true, "bare_ionisation_energy_eV": 4.96, "bare_electron_affinity_eV": 4.13}, "film": {"formula": "HfO2", "space_group": "P4_2/nmc", "lattice_lengths_A": [3.564, 3.564, 5.152], "face": "(001)", "cells_in_the_ending": 1, "outer_planes_before_relaxing": "O, Hf at 1.0 Å, O at 2.1 Å, O at 2.6 Å", "on_the_relaxed_bare_face": "each element's outermost atom lies at a depth of 0.0 Å for O and 1.0 Å for Hf", "note": "The lattice lengths are the unstrained crystal's, and the bare levels the strained film's.", "hse06_gap_eV": 6.3, "r2scan_rvv10_gap_without_spin_orbit_coupling_eV": 5.16, "spin_orbit_coupling_included": true, "bare_ionisation_energy_eV": 9.1, "bare_electron_affinity_eV": 2.79}, "fit": "5 cells of HfO₂(001) on 2 of Si₃Ge(110), with [2-10] along [1-1-1], in 60.1 Å² and 185 atoms; the film is strained by −2.5% and −2.9% in the plane and +1.5% along its normal", "values": {"valence_offset_eV": -4.61, "conduction_offset_eV": 0.87, "work_of_separation_J_per_m2": 0.86, "shortest_distance_across_A": 1.73, "interface_dipole_eV": -0.47, "alignment": "straddling (type I), with the lower conduction edge in Si₃Ge and the higher valence edge in Si₃Ge"}, "standard_errors": {}, "definitions": {"valence_offset_eV": "The film's valence edge less the substrate's.", "conduction_offset_eV": "The film's conduction edge less the substrate's.", "work_of_separation_J_per_m2": "The energy to part the interface into two relaxed slabs, with the film still strained.", "shortest_distance_across_A": "The shortest distance between an atom of the substrate and one of the film.", "interface_dipole_eV": "How far joining raises the film's levels against the substrate's, from where a common vacuum level puts them."}, "search": ["the learned potential PET-MAD, with D3's dispersion, relaxed 32 placings, and has a work of separation of 0.96 J/m² for this one", "Si₃Ge ends, before relaxing and in one cell of its face, in Si, SiGe at 1.4 Å, Si₂ at 2.7 Å (the cut goes through a plane of Si₂, and leaves it partly filled, with Si)", "HfO₂ ends, before relaxing and in one cell of its face, in O, Hf at 1.0 Å, O at 2.1 Å, O at 2.6 Å", "Si₃Ge's indices are on its ordered cell's axes, and its (110) is the (100) face of its parent diamond structure", "the far face of Si₃Ge, away from the interface, is capped with hydrogen, which the count of atoms includes"], "other_endings": [], "bonding": "shortest distance across 1.73 Å (O–Si, the film's atom first); contacts within 1.17 times their covalent radii and 0.7 Å of both atoms' shortest: O–Si 6.7 per nm² at 1.73–1.80 Å, Hf–Ge 3.3 per nm² at 2.83–3.36 Å, Hf–Si 1.7 per nm² at 3.08 Å", "structure": {"cell_A": [[5.47, 5.496, 0.0], [-5.47, 5.496, 0.0], [0.0, 0.0, 57.6]], "symbols": "Si Ge Si Si Si Ge Si Si Si Ge Si Si Si Ge Si Si Si Ge Si Si Si Ge Si Si Si Ge Si Si Si Ge Si Si Si Ge Si Si H H H H Si Ge Si Si Si Ge Si Si Si Ge Si Si Si Ge Si Si Si Ge Si Si Si Ge Si Si Si Ge Si Si Si Ge Si Si Si Ge Si Si H H H H O Hf O O Hf O O Hf O O Hf O O Hf O O Hf O O Hf O O Hf O O Hf O O Hf O O Hf O O Hf O O Hf O O Hf O O Hf O O Hf O O Hf O O Hf O O Hf O O Hf O O Hf O O Hf O O Hf O O Hf O O Hf O O Hf O O Hf O O Hf O O Hf O O Hf O O Hf O O Hf O O Hf O O Hf O O Hf O", "substrate_atoms": 80, "positions_from_the_learned_potential_A": [[-1.43, 6.9, 7.72], [-0.07, 0.07, 9.08], [-2.69, 8.21, 9.14], [1.35, 1.4, 10.45], [-1.34, 9.6, 10.45], [-2.74, 5.49, 11.82], [0.01, 2.76, 11.83], [-1.37, 6.9, 13.19], [1.37, 4.09, 13.2], [0.0, 0.0, 14.56], [2.74, 2.75, 14.56], [1.37, 1.4, 15.93], [-1.37, 9.59, 15.93], [-2.74, 5.5, 17.3], [0.0, 2.75, 17.3], [-1.37, 6.9, 18.66], [1.37, 4.09, 18.66], [0.0, 0.0, 20.03], [2.74, 2.75, 20.03], [1.37, 1.4, 21.4], [-1.37, 9.59, 21.4], [-2.74, 5.5, 22.77], [0.0, 2.75, 22.77], [-1.37, 6.9, 24.13], [1.37, 4.09, 24.13], [0.0, 0.0, 25.5], [2.74, 2.75, 25.5], [1.38, 1.39, 26.89], [-1.38, 9.57, 26.85], [-2.67, 5.52, 28.26], [-0.03, 2.73, 28.22], [-1.28, 6.92, 29.68], [1.33, 3.99, 29.67], [0.47, 0.57, 30.83], [-2.48, 8.45, 31.07], [4.52, 4.59, 31.9], [-2.29, 6.05, 6.85], [-0.57, 7.74, 6.85], [-4.7, 4.77, 8.1], [1.96, 3.56, 8.23], [4.04, 6.9, 7.72], [-0.07, 5.57, 9.08], [-2.69, 2.71, 9.14], [1.35, 6.9, 10.45], [-1.34, 4.1, 10.45], [2.73, 5.49, 11.82], [0.01, 8.25, 11.83], [-1.37, 1.41, 13.19], [1.37, 9.59, 13.2], [0.0, 5.5, 14.56], [-2.74, 2.75, 14.56], [1.37, 6.9, 15.93], [-1.37, 4.09, 15.93], [2.74, 5.5, 17.3], [-0.0, 8.24, 17.3], [-1.37, 1.4, 18.66], [1.37, 9.59, 18.66], [0.0, 5.5, 20.03], [-2.74, 2.75, 20.03], [1.37, 6.9, 21.4], [-1.37, 4.09, 21.4], [2.74, 5.5, 22.77], [-0.0, 8.24, 22.77], [-1.37, 1.4, 24.13], [1.37, 9.59, 24.13], [0.0, 5.5, 25.5], [-2.74, 2.75, 25.5], [1.37, 6.89, 26.9], [-1.36, 4.11, 26.86], [2.71, 5.4, 28.26], [-0.01, 8.29, 28.24], [4.04, 6.88, 29.56], [-4.11, 4.14, 29.6], [0.1, 5.53, 31.04], [2.34, 7.88, 30.88], [-1.79, 4.03, 31.76], [3.18, 6.05, 6.85], [-0.57, 2.25, 6.85], [0.78, 4.77, 8.1], [-3.51, 3.56, 8.23], [2.71, 7.89, 50.75], [-1.12, 1.85, 49.76], [-0.57, 3.5, 48.79], [2.71, 7.89, 48.1], [-2.23, 4.05, 47.09], [-0.59, 3.51, 46.06], [2.7, 7.91, 45.49], [-1.14, 1.86, 44.44], [-0.59, 3.51, 43.39], [2.7, 7.9, 42.89], [-2.23, 4.06, 41.83], [-0.59, 3.51, 40.77], [2.69, 7.9, 40.28], [-1.14, 1.86, 39.21], [-0.5, 3.48, 38.15], [2.7, 7.94, 37.62], [-2.28, 4.1, 36.55], [-0.77, 3.18, 35.6], [2.41, 7.75, 34.84], [-1.35, 1.75, 33.98], [-0.79, 3.44, 33.02], [0.52, 1.3, 50.75], [-3.31, 6.24, 49.76], [-2.76, 7.89, 48.79], [0.52, 1.3, 48.1], [1.05, 2.95, 47.09], [-2.77, 7.91, 46.06], [0.51, 1.31, 45.49], [-3.32, 6.26, 44.44], [-2.78, 7.9, 43.39], [0.51, 1.31, 42.89], [1.05, 2.96, 41.83], [-2.78, 7.9, 40.77], [0.51, 1.31, 40.28], [-3.32, 6.26, 39.21], [-2.76, 7.88, 38.12], [0.54, 1.28, 37.52], [0.99, 2.99, 36.57], [-2.78, 7.76, 35.48], [0.4, 1.17, 34.69], [-3.31, 6.3, 33.93], [-2.89, 7.94, 32.71], [1.61, 4.59, 50.75], [3.25, 4.05, 49.76], [3.81, 5.69, 48.79], [1.62, 4.6, 48.1], [2.14, 6.25, 47.09], [3.79, 5.71, 46.06], [1.6, 4.61, 45.49], [3.24, 4.06, 44.44], [3.79, 5.71, 43.39], [1.6, 4.61, 42.89], [2.15, 6.25, 41.83], [3.79, 5.71, 40.77], [1.6, 4.61, 40.28], [3.24, 4.06, 39.21], [3.81, 5.71, 38.12], [1.65, 4.59, 37.59], [2.16, 6.3, 36.65], [3.72, 5.57, 35.51], [1.48, 4.3, 34.79], [3.33, 3.87, 34.15], [3.43, 5.58, 32.92], [-0.57, 8.99, 50.75], [1.07, 8.44, 49.76], [-3.85, 4.6, 48.79], [-0.57, 8.99, 48.1], [-0.04, 10.65, 47.09], [-3.87, 4.61, 46.06], [-0.59, 9.01, 45.49], [1.05, 8.45, 44.44], [-3.87, 4.61, 43.39], [-0.59, 9.0, 42.89], [-0.04, 10.65, 41.83], [-3.87, 4.61, 40.77], [-0.59, 9.0, 40.28], [1.05, 8.45, 39.21], [-3.89, 4.61, 38.09], [-0.59, 8.99, 37.68], [-0.04, 10.59, 36.6], [-3.89, 4.64, 35.39], [-0.48, 8.85, 35.15], [1.0, 8.7, 33.66], [-3.06, 4.66, 32.78], [-1.67, 5.69, 50.75], [-0.03, 5.15, 49.76], [0.52, 6.79, 48.79], [-1.66, 5.7, 48.1], [-1.14, 7.35, 47.09], [0.51, 6.81, 46.06], [-1.68, 5.71, 45.49], [-0.04, 5.16, 44.44], [0.51, 6.81, 43.39], [-1.68, 5.71, 42.89], [-1.14, 7.35, 41.83], [0.51, 6.81, 40.77], [-1.68, 5.71, 40.28], [-0.04, 5.16, 39.21], [0.53, 6.8, 38.16], [-1.67, 5.65, 37.65], [-1.09, 7.32, 36.65], [0.42, 6.38, 35.71], [-1.71, 5.56, 34.92], [-0.01, 5.29, 33.92], [0.0, 7.12, 33.21]], "relaxed_positions_A": [[-1.43, 6.9, 7.72], [-0.07, 0.07, 9.08], [-2.69, 8.21, 9.14], [1.35, 1.4, 10.45], [-1.34, 9.6, 10.45], [-2.74, 5.49, 11.82], [0.01, 2.76, 11.83], [-1.37, 6.9, 13.19], [1.37, 4.09, 13.2], [0.0, 0.0, 14.56], [2.74, 2.75, 14.56], [1.37, 1.4, 15.93], [-1.37, 9.59, 15.93], [-2.74, 5.5, 17.3], [0.0, 2.75, 17.3], [-1.37, 6.9, 18.66], [1.37, 4.09, 18.66], [0.0, 0.0, 20.03], [2.74, 2.75, 20.03], [1.37, 1.4, 21.4], [-1.37, 9.59, 21.4], [-2.74, 5.5, 22.77], [0.0, 2.75, 22.77], [-1.37, 6.9, 24.13], [1.37, 4.09, 24.13], [0.0, 0.0, 25.5], [2.74, 2.75, 25.5], [1.37, 1.39, 26.9], [-1.38, 9.58, 26.85], [-2.67, 5.52, 28.28], [-0.06, 2.73, 28.22], [-1.28, 6.93, 29.68], [1.3, 4.0, 29.67], [0.49, 0.6, 30.9], [-2.48, 8.48, 31.04], [4.53, 4.6, 31.9], [-2.29, 6.05, 6.85], [-0.57, 7.74, 6.85], [-4.7, 4.77, 8.1], [1.96, 3.56, 8.23], [4.04, 6.9, 7.72], [-0.07, 5.57, 9.08], [-2.69, 2.71, 9.14], [1.35, 6.9, 10.45], [-1.34, 4.1, 10.45], [2.73, 5.49, 11.82], [0.01, 8.25, 11.83], [-1.37, 1.41, 13.19], [1.37, 9.59, 13.2], [0.0, 5.5, 14.56], [-2.74, 2.75, 14.56], [1.37, 6.9, 15.93], [-1.37, 4.09, 15.93], [2.74, 5.5, 17.3], [0.0, 8.24, 17.3], [-1.37, 1.4, 18.66], [1.37, 9.59, 18.66], [0.0, 5.5, 20.03], [-2.74, 2.75, 20.03], [1.37, 6.9, 21.4], [-1.37, 4.09, 21.4], [2.74, 5.5, 22.77], [0.0, 8.24, 22.77], [-1.37, 1.4, 24.13], [1.37, 9.59, 24.13], [0.0, 5.5, 25.5], [-2.74, 2.75, 25.5], [1.37, 6.89, 26.91], [-1.36, 4.12, 26.86], [2.72, 5.4, 28.27], [0.0, 8.31, 28.26], [4.05, 6.87, 29.59], [-4.08, 4.14, 29.64], [0.07, 5.52, 31.05], [2.33, 7.83, 30.96], [-1.77, 4.02, 31.72], [3.18, 6.05, 6.85], [-0.57, 2.25, 6.85], [0.78, 4.77, 8.1], [-3.51, 3.56, 8.23], [2.69, 7.89, 50.69], [-1.14, 1.84, 49.7], [-0.59, 3.49, 48.73], [2.69, 7.89, 48.04], [-2.25, 4.05, 47.03], [-0.61, 3.51, 46.0], [2.67, 7.91, 45.43], [-1.16, 1.86, 44.38], [-0.61, 3.5, 43.33], [2.67, 7.9, 42.83], [-2.25, 4.05, 41.77], [-0.61, 3.5, 40.71], [2.67, 7.9, 40.22], [-1.16, 1.86, 39.15], [-0.54, 3.48, 38.12], [2.67, 7.95, 37.57], [-2.32, 4.11, 36.45], [-0.77, 3.28, 35.54], [2.42, 7.8, 34.85], [-1.37, 1.77, 33.9], [-0.75, 3.46, 32.99], [0.5, 1.29, 50.69], [-3.33, 6.24, 49.7], [-2.78, 7.89, 48.73], [0.5, 1.3, 48.04], [1.03, 2.95, 47.03], [-2.8, 7.9, 46.0], [0.49, 1.31, 45.43], [-3.35, 6.25, 44.38], [-2.8, 7.9, 43.33], [0.49, 1.31, 42.83], [1.03, 2.95, 41.77], [-2.8, 7.9, 40.71], [0.48, 1.31, 40.22], [-3.35, 6.25, 39.15], [-2.79, 7.88, 38.1], [0.49, 1.29, 37.48], [0.96, 2.99, 36.49], [-2.82, 7.79, 35.45], [0.38, 1.25, 34.69], [-3.37, 6.33, 33.84], [-2.9, 7.97, 32.69], [1.59, 4.59, 50.69], [3.23, 4.04, 49.7], [3.78, 5.69, 48.73], [1.6, 4.59, 48.04], [2.12, 6.25, 47.03], [3.77, 5.71, 46.0], [1.58, 4.61, 45.43], [3.22, 4.05, 44.38], [3.77, 5.7, 43.33], [1.58, 4.6, 42.83], [2.13, 6.25, 41.77], [3.77, 5.7, 40.71], [1.58, 4.6, 40.22], [3.22, 4.05, 39.15], [3.77, 5.72, 38.1], [1.62, 4.58, 37.54], [2.13, 6.29, 36.57], [3.72, 5.6, 35.48], [1.49, 4.39, 34.78], [3.32, 3.88, 34.1], [3.42, 5.6, 32.91], [-0.6, 8.99, 50.69], [1.04, 8.44, 49.7], [-3.87, 4.59, 48.73], [-0.59, 8.99, 48.04], [-0.07, 10.64, 47.03], [-3.89, 4.61, 46.0], [-0.61, 9.0, 45.43], [1.03, 8.45, 44.38], [-3.89, 4.6, 43.33], [-0.61, 9.0, 42.83], [-0.06, 10.65, 41.77], [-3.89, 4.6, 40.71], [-0.61, 9.0, 40.22], [1.03, 8.45, 39.15], [-3.93, 4.61, 38.06], [-0.63, 8.98, 37.64], [-0.07, 10.59, 36.54], [-3.93, 4.68, 35.35], [-0.5, 8.87, 35.13], [1.0, 8.69, 33.6], [-3.04, 4.66, 32.76], [-1.69, 5.69, 50.69], [-0.05, 5.14, 49.7], [0.5, 6.79, 48.73], [-1.69, 5.69, 48.04], [-1.16, 7.35, 47.03], [0.49, 6.81, 46.0], [-1.7, 5.71, 45.43], [-0.06, 5.15, 44.38], [0.48, 6.8, 43.33], [-1.7, 5.7, 42.83], [-1.16, 7.35, 41.77], [0.48, 6.8, 40.71], [-1.7, 5.7, 40.22], [-0.06, 5.15, 39.15], [0.5, 6.8, 38.13], [-1.72, 5.65, 37.6], [-1.14, 7.31, 36.56], [0.39, 6.42, 35.68], [-1.75, 5.64, 34.88], [-0.04, 5.29, 33.87], [-0.07, 7.17, 33.22]], "largest_force_eV_per_A": 0.027}, "notes_on_the_results": {"warnings": ["Alone, the slab of Si₃Ge has states deep in its gap, as a face that isn't fully reconstructed does. Its bare levels, the dipole and the work may therefore be far from a real surface's, and so may the line-up where the crystals hardly bond.", "In the slab of HfO₂, the elements' potentials have shifted from the bulk's by amounts that differ by 0.41 eV, and their mean places its edges.", "Alone, the slab of Si₃Ge has rearranged, moving an atom of Ge by 2.2 Å. Its bare levels are that slab's, and the work is measured against it."]}, "run_times": ["structure search with the learned potential PET-MAD and D3 (185 atoms): 340 s on 16 vCPUs (AMD EPYC).", "r²SCAN+rVV10 potentials and edges of a bulk crystal in our DFT code, 2 runs (4 to 6 atoms): 4 s each on 16 vCPUs (AMD EPYC).", "HSE06 band edges of a bulk crystal in our DFT code, 2 runs (4 to 6 atoms): 7 s each on 16 vCPUs (AMD EPYC).", "r²SCAN+rVV10 relaxation of a slab in our DFT code, 3 runs (80 to 185 atoms): 89 to 1,280 s each on 16 vCPUs (AMD EPYC, Intel Xeon).", "r²SCAN+rVV10 single point of a slab in our DFT code, 3 runs (80 to 185 atoms): 83 to 924 s each on 16 vCPUs (AMD EPYC, Intel Xeon)."]}